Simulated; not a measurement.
{"series": "Al clusters on bare β-Mo₂N(001)", "what_changes": "the number of atoms", "about": "These values are gathered from the members' own records, and the series may have further members that aren't given here. A pair of members is compared in the methods that have both. The methods disagree on it if two put it in opposite orders, each by more than any stated margin, and it's otherwise too close to tell if one is within that margin. Signs are counted likewise. A percentage is null where the mean size is within the margin. Agreement between methods doesn't show that they're right.", "quantities": [{"quantity": "binding of the last atom, against a lone adatom, in eV", "methods_and_checks": ["Slab DFT in our DFT code, on the lowest flat and heaped clusters that a search with learned potentials and DFT found. Each semilocal method relaxed those, and any hybrid's or VASP's values are single points. A positive binding is a gain. One that breaks or much stretches a bond of the slab counts as reacted, and is used only where no other was found, or where most clusters react. A cluster is heaped if an atom sits on top of others, or stands over 1.2 Å above one and clearly further from the slab, so an upright one counts. Any other is called flat, and can be tilted, puckered or even three-dimensional. Either may be a saddle. This method missed our own marks against measurements. In r²SCAN+rVV10, dimers' binding on metals had a median error of 47% (0.09 eV; always guessing the measured median gives 34%), too strong in 6 of 14, with the right sign in 10 of 11 changes over 0.1 eV. Lone atoms' binding, nearly all on metals, had a median error of 26% (0.53 eV; always guessing the measured median gives 15%), too strong in 21 of 26, with the right sign in 48 of 62 changes over 0.1 eV. Whether the flat cluster of six is the lower gave the observed wetting in 50 of 59 pairs, and wrongly said 'wets' in 9 and 'does not wet' in 0, while guessing that metals alone are wetted gets 50. No nitride, silica or passivated face was among these. The search can miss a form's lowest cluster, and the slab, its mesh or a sheet's cell can be too small. A search of twice the effort from another seed, on 25 random pairs whose surface mostly stays intact, ended over 0.1 eV lower for 8 of 129 structures and as much higher for 1 (by at most 1.2 eV, or 11% of that one's binding against free atoms). It found 6 forms that the first hadn't, and missed 3. With a denser mesh (and a metal one layer thicker) or a wider sheet, the binding per atom of 12 clusters of four against free atoms moved by at most 0.09 eV (2%). Heaped less flat moved by at most 0.11 eV (10% of its mean size), but for one case whose new search missed the lowest heap, by 2.0 eV."], "members": [{"member": "2 atoms", "note": "Its own record lists doubts.", "PBEsol": -0.01, "r²SCAN+rVV10": 0.14, "RPBE": 0.1}, {"member": "3 atoms", "note": "Its own record lists doubts.", "PBEsol": 0.45, "r²SCAN+rVV10": 0.49, "RPBE": 0.45}, {"member": "4 atoms", "note": "Its own record lists doubts.", "PBEsol": 0.25, "r²SCAN+rVV10": 0.25, "RPBE": 0.27}, {"member": "5 atoms", "note": "Its own record lists doubts.", "PBEsol": 0.3, "r²SCAN+rVV10": 0.31, "RPBE": 0.28}, {"member": "6 atoms", "note": "Its own record lists doubts.", "PBEsol": 0.09, "r²SCAN+rVV10": 0.21, "RPBE": 0.2}], "agreement": {"margin": 0.05, "all methods": {"on_each_member's_sign": {"agree": 4, "disagree": 0, "too_close_to_tell": 1}, "on_each_pair's_order": {"agree": 8, "disagree": 0, "too_close_to_tell": 2}}, "r²SCAN+rVV10 against PBEsol": {"on_each_member's_sign": {"agree": 4, "disagree": 0, "too_close_to_tell": 1}, "on_each_pair's_order": {"agree": 8, "disagree": 0, "too_close_to_tell": 2}, "mean_difference": 0.064, "mean_absolute_difference_as_percent_of_the_mean_size": 29.1, "mean_absolute_difference_in_changes_between_members_as_percent_of_their_mean_size": 36.3}, "RPBE against PBEsol": {"on_each_member's_sign": {"agree": 4, "disagree": 0, "too_close_to_tell": 1}, "on_each_pair's_order": {"agree": 9, "disagree": 0, "too_close_to_tell": 1}, "mean_difference": 0.044, "mean_absolute_difference_as_percent_of_the_mean_size": 23.6, "mean_absolute_difference_in_changes_between_members_as_percent_of_their_mean_size": 32.7}}}, {"quantity": "energy per atom over the bulk metal, in eV", "methods_and_checks": ["Slab DFT in our DFT code, on the lowest flat and heaped clusters that a search with learned potentials and DFT found. Each semilocal method relaxed those, and any hybrid's or VASP's values are single points. A positive binding is a gain. One that breaks or much stretches a bond of the slab counts as reacted, and is used only where no other was found, or where most clusters react. A cluster is heaped if an atom sits on top of others, or stands over 1.2 Å above one and clearly further from the slab, so an upright one counts. Any other is called flat, and can be tilted, puckered or even three-dimensional. Either may be a saddle. This method missed our own marks against measurements. In r²SCAN+rVV10, dimers' binding on metals had a median error of 47% (0.09 eV; always guessing the measured median gives 34%), too strong in 6 of 14, with the right sign in 10 of 11 changes over 0.1 eV. Lone atoms' binding, nearly all on metals, had a median error of 26% (0.53 eV; always guessing the measured median gives 15%), too strong in 21 of 26, with the right sign in 48 of 62 changes over 0.1 eV. Whether the flat cluster of six is the lower gave the observed wetting in 50 of 59 pairs, and wrongly said 'wets' in 9 and 'does not wet' in 0, while guessing that metals alone are wetted gets 50. No nitride, silica or passivated face was among these. The search can miss a form's lowest cluster, and the slab, its mesh or a sheet's cell can be too small. A search of twice the effort from another seed, on 25 random pairs whose surface mostly stays intact, ended over 0.1 eV lower for 8 of 129 structures and as much higher for 1 (by at most 1.2 eV, or 11% of that one's binding against free atoms). It found 6 forms that the first hadn't, and missed 3. With a denser mesh (and a metal one layer thicker) or a wider sheet, the binding per atom of 12 clusters of four against free atoms moved by at most 0.09 eV (2%). Heaped less flat moved by at most 0.11 eV (10% of its mean size), but for one case whose new search missed the lowest heap, by 2.0 eV."], "members": [{"member": "2 atoms", "note": "Its own record lists doubts.", "PBEsol": -0.34, "r²SCAN+rVV10": -0.4, "RPBE": -0.12}, {"member": "3 atoms", "note": "Its own record lists doubts.", "PBEsol": -0.5, "r²SCAN+rVV10": -0.54, "RPBE": -0.25}, {"member": "4 atoms", "note": "Its own record lists doubts.", "PBEsol": -0.52, "r²SCAN+rVV10": -0.55, "RPBE": -0.27}, {"member": "5 atoms", "note": "Its own record lists doubts.", "PBEsol": -0.55, "r²SCAN+rVV10": -0.57, "RPBE": -0.29}, {"member": "6 atoms", "note": "Its own record lists doubts.", "PBEsol": -0.53, "r²SCAN+rVV10": -0.56, "RPBE": -0.28}], "agreement": {"margin": 0.04, "all methods": {"on_each_member's_sign": {"agree": 5, "disagree": 0}, "on_each_pair's_order": {"agree": 4, "disagree": 0, "too_close_to_tell": 6}}, "r²SCAN+rVV10 against PBEsol": {"on_each_member's_sign": {"agree": 5, "disagree": 0}, "on_each_pair's_order": {"agree": 4, "disagree": 0, "too_close_to_tell": 6}, "mean_difference": -0.036, "mean_absolute_difference_as_percent_of_the_mean_size": 7.4, "mean_absolute_difference_in_changes_between_members_as_percent_of_their_mean_size": 20.0}, "RPBE against PBEsol": {"on_each_member's_sign": {"agree": 5, "disagree": 0}, "on_each_pair's_order": {"agree": 4, "disagree": 0, "too_close_to_tell": 6}, "mean_difference": 0.246, "mean_absolute_difference_as_percent_of_the_mean_size": 50.4, "mean_absolute_difference_in_changes_between_members_as_percent_of_their_mean_size": 17.8}}}, {"quantity": "heaped less flat, for the whole cluster (positive if flat is lower), in eV", "methods_and_checks": ["Slab DFT in our DFT code, on the lowest flat and heaped clusters that a search with learned potentials and DFT found. Each semilocal method relaxed those, and any hybrid's or VASP's values are single points. A positive binding is a gain. One that breaks or much stretches a bond of the slab counts as reacted, and is used only where no other was found, or where most clusters react. A cluster is heaped if an atom sits on top of others, or stands over 1.2 Å above one and clearly further from the slab, so an upright one counts. Any other is called flat, and can be tilted, puckered or even three-dimensional. Either may be a saddle. This method missed our own marks against measurements. In r²SCAN+rVV10, dimers' binding on metals had a median error of 47% (0.09 eV; always guessing the measured median gives 34%), too strong in 6 of 14, with the right sign in 10 of 11 changes over 0.1 eV. Lone atoms' binding, nearly all on metals, had a median error of 26% (0.53 eV; always guessing the measured median gives 15%), too strong in 21 of 26, with the right sign in 48 of 62 changes over 0.1 eV. Whether the flat cluster of six is the lower gave the observed wetting in 50 of 59 pairs, and wrongly said 'wets' in 9 and 'does not wet' in 0, while guessing that metals alone are wetted gets 50. No nitride, silica or passivated face was among these. The search can miss a form's lowest cluster, and the slab, its mesh or a sheet's cell can be too small. A search of twice the effort from another seed, on 25 random pairs whose surface mostly stays intact, ended over 0.1 eV lower for 8 of 129 structures and as much higher for 1 (by at most 1.2 eV, or 11% of that one's binding against free atoms). It found 6 forms that the first hadn't, and missed 3. With a denser mesh (and a metal one layer thicker) or a wider sheet, the binding per atom of 12 clusters of four against free atoms moved by at most 0.09 eV (2%). Heaped less flat moved by at most 0.11 eV (10% of its mean size), but for one case whose new search missed the lowest heap, by 2.0 eV."], "members": [{"member": "4 atoms", "note": "Its own record lists doubts.", "PBEsol": 1.37, "r²SCAN+rVV10": 1.36, "RPBE": 0.84}, {"member": "5 atoms", "note": "Its own record lists doubts.", "PBEsol": 1.1, "r²SCAN+rVV10": 1.0, "RPBE": 0.53}, {"member": "6 atoms", "note": "Its own record lists doubts.", "PBEsol": 0.91, "r²SCAN+rVV10": 0.92, "RPBE": 0.44}], "agreement": {"margin": 0.05, "all methods": {"on_each_member's_sign": {"agree": 3, "disagree": 0}, "on_each_pair's_order": {"agree": 3, "disagree": 0}}, "r²SCAN+rVV10 against PBEsol": {"on_each_member's_sign": {"agree": 3, "disagree": 0}, "on_each_pair's_order": {"agree": 3, "disagree": 0}, "mean_difference": -0.0333, "mean_absolute_difference_as_percent_of_the_mean_size": 3.6, "mean_absolute_difference_in_changes_between_members_as_percent_of_their_mean_size": 23.9}, "RPBE against PBEsol": {"on_each_member's_sign": {"agree": 3, "disagree": 0}, "on_each_pair's_order": {"agree": 3, "disagree": 0}, "mean_difference": -0.523, "mean_absolute_difference_as_percent_of_the_mean_size": 46.4, "mean_absolute_difference_in_changes_between_members_as_percent_of_their_mean_size": 21.7}}}]}